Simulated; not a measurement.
{"property": "ideal tensile strength", "host": "CoAl", "host_structure": "B2", "load": "tension along [1 1 0]", "series": ["Ideal strengths of B2 CoAl", "The ideal strength of B2 crystals in tension along [1 1 0]"], "definition": "The crystal is stretched along [1 1 0], which is z, with its atoms and the other five stresses relaxed. The x axis is along [0 0 1]. The ideal strength is the first peak of the true stress against the engineering strain, along a path that keeps the cell's periodicity and the symmetry that the load leaves. It is an upper bound for a crystal with no defects, and real ones usually fail far below it.", "method": "r²SCAN, PBEsol and RPBE each relaxed the crystal and followed its own path, in VASP 6.6.1 (a patched build), in a cell of 2 atoms with 6,750 k-points and Methfessel–Paxton smearing of 0.2 eV. All values are from plane waves to 600 eV and the PAW datasets Co_sv_GW and Al. Stresses were corrected for the basis's Pulay stress. An optimiser of ours relaxed whatever the load's symmetry leaves free, until what was left should change the stress by about 1% or 0.02 GPa, though a point, even the peak, can be some 6% high where the crystal is about to give way. The highest point was then nudged, within that symmetry, and relaxed again more tightly. A fall of under 2% or 0.12 GPa isn't counted as a peak. The peak is the highest calculated point, so its strain can be off by half a step, and its stress can be about 2% low. The runs had no spin. r²SCAN's path was tested near its highest stress, and further back if it was unstable there. The test took the phonons by finite displacements (Phonopy), at the 16 wavevectors of a supercell of 32 atoms with 216 k-points, and long waves in every direction from the elastic constants under that stress. It misses instabilities at other wavevectors, and any that has healed by that strain. Wavevectors are in the conventional cell's reciprocal vectors. There is no spin–orbit coupling, zero-point motion or temperature.", "known_errors": "On the cases calculated so far, the main method missed its check against published measurements, most of them taken from abstracts or at second hand: the limit in tension should be at least the strength of the best whiskers, nanowires and sheets, and was 2.4 times that at the median of 31 axes. But it was over 10% below in 5, mostly fcc metals along [1 1 0], whose measurements are themselves doubtful. Over all, the order was right in 84% of the pairs whose measurements differ by over 30%. In a sample of cases, a finer k-mesh with less smearing moved most peaks by under 1%, but several metals' by up to 7%. Where a curve pauses, the mesh can also decide whether that pause counts as the first peak, and so change the value severalfold. Single points in a second code, our DFT code, on the same structures gave most peak stresses within 2%, and all over 1 GPa within 6%. A metal's first slope is less certain than its peak. ", "doubts": ["Some of these results are doubtful; see the notes after them."], "peak_stress_GPa": {"r2SCAN": 40.3, "PBEsol": 38.0, "RPBE": 32.6}, "agreement": "The methods span 7.7 GPa, or 21% of their mean size.", "strain_at_the_peak_percent": {"r2SCAN": 25.0, "PBEsol": 25.0, "RPBE": 25.0}, "how_the_path_ends": {"r2SCAN, PBEsol and RPBE": "The stress passes through a smooth peak."}, "earlier_instability": "In r²SCAN the path becomes unstable at about 11.5% strain and 30.2 GPa, which is 75% of its highest stress, by a long elastic wave that runs along about (0, -1, 0) in x, y and z and moves the atoms along (0, 0, 1). Beyond that the crystal would leave this path. It may fail there, or turn into a less symmetric form that carries more, which wasn't followed.", "peak_stress_over_modulus_under_this_load_r2SCAN": 0.114, "unstrained_crystal": {"space_group": "Pm-3m (221)", "conventional_cell_to_which_the_indices_refer": {"r2SCAN": {"a_ang": 2.82}, "PBEsol": {"a_ang": 2.824}, "RPBE": {"a_ang": 2.873}}, "modulus_under_this_load_from_the_elastic_constants_r2SCAN_GPa": 355, "the_same_from_a_parabola_through_the_path's_first_three_points_r2SCAN_GPa": 356, "structure_r2SCAN": {"cell_ang": [[0.0, 1.994, 1.994], [0.0, -1.994, 1.994], [2.82, 0.0, 0.0]], "atoms_ang": ["Co 0.000 0.000 0.000", "Al 1.410 0.000 1.994"]}}, "path_r2SCAN": {"columns": ["strain_percent", "stress_GPa", "energy_meV_per_atom", "volume_change_percent", "strain_along_x_percent", "strain_along_y_percent", "the_Co–Al_bond_that_stretches_most_ang"], "rows": ["0.0 | 0.0 | 0.0 | 0.0 | 0.0 | 0.0 | 2.442", "1.0 | 3.5 | 1.1 | 0.6 | -0.3 | -0.1 | 2.456", "2.5 | 8.5 | 7.3 | 1.6 | -0.7 | -0.2 | 2.477", "5.0 | 16.0 | 28.5 | 3.3 | -1.3 | -0.4 | 2.514", "7.5 | 22.4 | 61.4 | 5.1 | -1.7 | -0.6 | 2.552", "10.0 | 27.7 | 104.0 | 6.9 | -2.1 | -0.7 | 2.591", "12.5 | 32.0 | 154.5 | 8.8 | -2.4 | -0.9 | 2.631", "15.0 | 35.2 | 211.1 | 10.7 | -2.7 | -1.1 | 2.672", "17.5 | 37.6 | 272.1 | 12.7 | -2.9 | -1.2 | 2.713", "20.0 | 39.2 | 336.2 | 14.6 | -3.1 | -1.4 | 2.755", "22.5 | 40.0 | 402.1 | 16.8 | -3.2 | -1.5 | 2.798", "25.0 | 40.3 | 468.5 | 18.7 | -3.4 | -1.7 | 2.84", "27.5 | 40.0 | 534.8 | 20.7 | -3.5 | -1.9 | 2.884", "30.0 | 39.4 | 600.3 | 22.7 | -3.5 | -2.1 | 2.927"]}, "tests_of_stability_r2SCAN": {"columns": ["strain_percent", "lowest_phonon", "stiffness_of_the_softest_long_wave_GPa"], "rows": ["7.5 | 4.58 THz at q = (0.25, -0.25, 0.25) | 29.5", "10.0 | 4.09 THz at q = (0.25, -0.25, 0.25) | 9.5", "12.5 | 3.57 THz at q = (0.25, -0.25, 0.25) | -6.5", "20.0 | 1.59 THz at q = (0.5, 0.5, 0) | -34.5"]}, "path_PBEsol_strain_percent_and_stress_GPa": "0.0 -0.01; 1.0 3.12; 2.5 7.69; 5.0 14.6; 7.5 20.6; 10.0 25.5; 12.5 29.5; 15.0 32.6; 17.5 35.0; 20.0 36.6; 22.5 37.6; 25.0 38.0; 27.5 37.9; 30.0 37.4; 32.5 36.6", "path_RPBE_strain_percent_and_stress_GPa": "0.0 0.05; 1.0 2.75; 2.5 6.77; 5.0 12.8; 7.5 18.0; 10.0 22.3; 12.5 25.7; 15.0 28.3; 17.5 30.2; 20.0 31.5; 22.5 32.3; 25.0 32.6; 27.5 32.4; 30.0 31.9", "at_the_highest_stress_r2SCAN": {"space_group": "Cmmm (65)", "stresses_xx_yy_zz_yz_xz_xy_GPa_tension_positive": [0.0, 0.04, 40.3, 0.0, 0.0, 0.0], "bonds_in_the_cell_with_their_lengths_unstrained_and_here_ang": ["4 Co–Al: 2.44 to 2.84", "2 Co–Co: 2.82 to 3.17", "2 Al–Al: 2.82 to 3.17", "4 Co–Al: 2.44 to 2.39", "1 Co–Co: 2.82 to 2.72", "1 Al–Al: 2.82 to 2.72"], "structure": {"cell_ang": [[0.0, 1.96, 2.492], [0.0, -1.96, 2.492], [2.725, 0.0, 0.0]], "atoms_ang": ["Co 0.000 0.000 0.000", "Al 1.362 0.000 2.492"]}}, "notes_on_the_results": {"doubts": ["At the highest stress, r²SCAN has a state with moments of up to 0.65 μB that is 29.2 meV an atom lower. On the same structure its stress is about 38.4 GPa, against 40.3 without spin.", "That order isn't included."]}, "run_times": ["r²SCAN relaxation of the crystal, in VASP (2 atoms): 185 s on 16 vCPUs (Intel Xeon).", "r²SCAN relaxations along the path, in VASP (2 atoms): 1,155 s on 16 vCPUs (AMD EPYC).", "r²SCAN single point at the peak, and a trial of moments, in VASP (2 atoms): 311 s on 16 vCPUs (AMD EPYC).", "r²SCAN phonons and stiffness of the unstrained crystal, in VASP (32 atoms): 1,684 s on 32 vCPUs (AMD EPYC).", "r²SCAN phonons and stiffness of the strained crystal, in VASP, 4 runs (32 atoms): 9,372 to 11,963 s each on 32 vCPUs (AMD EPYC).", "PBEsol relaxation of the crystal, in VASP (2 atoms): 27 s on 16 vCPUs (Intel Xeon).", "PBEsol relaxations along the path, in VASP (2 atoms): 417 s on 16 vCPUs (AMD EPYC).", "RPBE relaxation of the crystal, in VASP (2 atoms): 32 s on 16 vCPUs (Intel Xeon).", "RPBE relaxations along the path, in VASP (2 atoms): 518 s on 16 vCPUs (AMD EPYC)."]}